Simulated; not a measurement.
{"material": "Im-3m Mo(111) on Pmn2₁ Cu₂HgSiSe₄(010)", "family": "metals on semiconductors and insulators", "design": {"substrate": "Cu2HgSiSe4", "film": "Mo", "fit": 1}, "method": "One abrupt interface between two stoichiometric slabs in vacuum, at 0 K, with the film strained to the substrate. Indices are on the axes of each space group's standard setting. Each crystal was relaxed beforehand in r²SCAN+rVV10 in VASP. The learned potential PET-MAD ranked its faces and endings, and with D3 chose the arrangement, and but for magnetic metals and some other magnets set the film's thinning and inner displacements and each slab's far face, which DFT holds as they are. r²SCAN+rVV10 in our DFT code (PAW, 480 eV, dipole correction) relaxed up to 6 Å on each side of the interface, and the same atoms of each slab alone, for up to three pairs of endings. The values are those of the pair with the highest work of separation less the cost of its two cuts, which is the potential's less what the bare slabs gain in DFT. Band edges are those of the unstrained bulk crystals in HSE06, plus any spin–orbit shift from r²SCAN in VASP, lined up by the atoms' potentials in each slab's middle, and followed to the interface along any field there.", "check_against_measurements": {"summary": "The barriers were compared with published measurements on 249 pairs, whatever face was measured and with a pair's two barriers related by its measured gap, and were 0.45 eV off for electrons and 0.53 for holes (root mean square), with the largest misses on wide gaps. Their differences between two substrates under one metal beat predicting none, though for electrons only narrowly without the gaps of over 5 eV, but those between two metals on one substrate didn't: they were 0.44 eV off against 0.38, though 70% of those measured at 0.2 eV or more had the right sign. The works were compared with those of 62 pairs, mostly from liquid drops on ceramics or glass and then raised by 28% (the median by which the solid metals' calculated surface energies exceed their liquids' measured surface tensions), and were 0.76 J/m² too high on average, most of all on nitrides, SiC and diamond, and their differences were worse than predicting none (1.04 against 0.54 J/m²). The dipole is unchecked. Where two metals' barriers were calculated to differ by 0.65 eV or more, the measured difference was typically a third of that, so a ranking of metals is the calculation's, and may not hold in real contacts. The 25 electron barriers that were calculated at 0.6 eV or less, with 1.5 eV or more for holes, were 0.5 eV too low on average. About a fifth of the library was added after this comparison: most of its magnets, ordered alloys and semimetals, every crystal of over 24 atoms, and those with Pr, Nd or a noble gas. Eleven electron barriers with those metals, seven of them Cr's, were then 0.77 eV off, or 0.43 without Cr on BN, which was 2.2 eV too low. Three more were stopped unfinished.", "properties": {"electron barrier": {"bar": "missed, with an error in a change of substrate of 0.63 eV, against a bar of 0.40 and 1.31 for predicting no change", "least_change_taken_as_resolved": "0.65 eV"}, "hole barrier": {"bar": "missed, with an error in a change of substrate of 0.80 eV, against a bar of 0.40 and 1.71 for predicting no change", "least_change_taken_as_resolved": "0.8 eV"}}, "failed": {"a barrier's change between two metals on one substrate": "an error of 0.44 eV, against a bar of 0.40 and 0.38 for predicting no change", "work of separation": "an error in a change of 1.04 J/m², against a bar of 0.45 and 0.54 for predicting no change"}}, "known_limit": "Against measurements of liquid metals on crystals with a gap, this method's works of separation did worse than predicting no change. They are those of ideal, clean faces, and can be many times the measured ones, above all on diamond, SiC and nitrides.", "warnings": ["Spin–orbit coupling may close or invert Cu₂HgSiSe₄'s gap, which these edges don't allow for, so they may be out by a few tenths of an eV.", "Nothing tests how far the two crystals would react in time, or whether this interface could be grown. Other faces, endings or oxygen contents can give very different values."], "caution": "Some of these results are doubtful; see the notes after them.", "substrate": {"formula": "Cu2HgSiSe4", "space_group": "Pmn2_1", "lattice_lengths_A": [8.003, 6.772, 6.574], "face": "(010)", "cells_in_the_ending": 1, "outer_planes_before_relaxing": "Cu₂Se₂, SiSe at 1.0 Å, HgSe at 1.3 Å", "on_the_relaxed_bare_face": "each element's outermost atom lies at a depth of 0.0 Å for Se, 0.9 Å for Cu, 1.2 Å for Si and 1.3 Å for Hg", "hse06_gap_eV": 1.04, "r2scan_rvv10_gap_without_spin_orbit_coupling_eV": 0.31, "spin_orbit_coupling_included": true, "bare_ionisation_energy_eV": 5.53, "bare_electron_affinity_eV": 4.49}, "film": {"formula": "Mo", "space_group": "Im-3m", "lattice_lengths_A": [3.149, 3.149, 3.149], "face": "(111)", "cells_in_the_ending": 1, "outer_planes_before_relaxing": "Mo, Mo at 0.9 Å, Mo at 1.8 Å, Mo at 2.7 Å", "note": "The lattice lengths are the unstrained crystal's, and the bare levels the strained film's.", "bare_work_function_eV": 4.0}, "fit": "6 cells of Mo(111) on 2 of Cu₂HgSiSe₄(010), with [1-21] along [100], in 105.2 Å² and 206 atoms; the film is strained by +3.8% and −1.6% in the plane and −0.7% along its normal", "values": {"electron_barrier_eV": 0.35, "hole_barrier_eV": 0.69, "work_of_separation_J_per_m2": 2.5, "shortest_distance_across_A": 2.42, "interface_dipole_eV": -0.84}, "standard_errors": {}, "definitions": {"electron_barrier_eV": "The substrate's conduction edge less the Fermi level.", "hole_barrier_eV": "The Fermi level less the substrate's valence edge.", "work_of_separation_J_per_m2": "The energy to part the interface into two relaxed slabs, with the film still strained.", "shortest_distance_across_A": "The shortest distance between an atom of the substrate and one of the film.", "interface_dipole_eV": "How far joining raises the film's levels against the substrate's, from where a common vacuum level puts them."}, "search": ["the learned potential PET-MAD, with D3's dispersion, relaxed 32 placings, and has a work of separation of 2.64 J/m² for this one", "Cu₂HgSiSe₄ ends, before relaxing and in one cell of its face, in Cu₂Se₂, SiSe at 1.0 Å, HgSe at 1.3 Å"], "other_endings": [], "bonding": "shortest distance across 2.42 Å (Mo–Se, the film's atom first); contacts within 1.17 times their covalent radii and 0.7 Å of both atoms' shortest: Mo–Se 19.0 per nm² at 2.42–2.93 Å, Mo–Cu 21.9 per nm² at 2.54–3.17 Å, Mo–Si 1.9 per nm² at 2.55–2.56 Å, Mo–Hg 1.9 per nm² at 2.90–3.04 Å", "structure": {"cell_A": [[0.0, 8.003, 0.0], [-13.148, 0.0, 0.0], [0.0, 0.0, 50.4]], "symbols": "Se Se Cu Cu Se Si Hg Se Se Hg Si Se Cu Cu Se Se Se Se Cu Cu Se Si Hg Se Se Hg Si Se Cu Cu Se Se Se Se Cu Cu Se Si Hg Se Se Hg Si Se Cu Cu Se Se Se Se Cu Cu Se Si Hg Se Se Hg Si Se Cu Cu Se Se Se Se Cu Cu Se Si Hg Se Se Hg Si Se Cu Cu Se Se Se Se Cu Cu Se Si Hg Se Se Hg Si Se Cu Cu Se Se Se Se Cu Cu Se Si Hg Se Se Hg Si Se Cu Cu Se Se Se Se Cu Cu Se Si Hg Se Se Hg Si Se Cu Cu Se Se Mo Mo Mo Mo Mo Mo Mo Mo Mo Mo Mo Mo Mo Mo Mo Mo Mo Mo Mo Mo Mo Mo Mo Mo Mo Mo Mo Mo Mo Mo Mo Mo Mo Mo Mo Mo Mo Mo Mo Mo Mo Mo Mo Mo Mo Mo Mo Mo Mo Mo Mo Mo Mo Mo Mo Mo Mo Mo Mo Mo Mo Mo Mo Mo Mo Mo Mo Mo Mo Mo Mo Mo Mo Mo Mo Mo Mo Mo", "substrate_atoms": 128, "positions_from_the_learned_potential_A": [[-5.67, 2.2, 6.84], [-5.67, 5.8, 6.85], [-3.51, 2.07, 7.72], [-3.51, 5.92, 7.71], [-2.19, 4.0, 7.57], [-6.49, 4.0, 7.98], [-13.02, 0.01, 8.14], [-2.58, 8.0, 8.28], [-5.96, 4.0, 10.23], [-3.28, 4.0, 10.11], [-3.24, 8.0, 10.46], [-5.53, 8.0, 10.66], [-6.57, 2.01, 11.41], [-6.57, 5.99, 11.41], [-2.38, 1.81, 11.54], [-2.38, 6.19, 11.54], [-5.67, 2.19, 13.65], [-5.67, 5.82, 13.65], [-3.28, 1.99, 13.79], [-3.28, 6.01, 13.79], [-2.24, 4.0, 14.56], [-6.52, 4.0, 14.77], [-0.01, 0.0, 14.96], [-2.67, 0.0, 14.97], [-5.95, 4.0, 17.0], [-3.3, 4.0, 17.01], [-3.23, 0.0, 17.19], [-5.53, 0.0, 17.41], [-6.57, 2.01, 18.18], [-6.57, 5.99, 18.18], [-2.38, 1.81, 18.31], [-2.38, 6.19, 18.31], [-5.67, 2.19, 20.43], [-5.67, 5.82, 20.43], [-3.28, 1.99, 20.56], [-3.28, 6.01, 20.56], [-2.24, 4.0, 21.33], [-6.52, 4.0, 21.54], [-0.01, 0.0, 21.73], [-2.67, 0.0, 21.74], [-5.95, 4.0, 23.77], [-3.3, 4.0, 23.78], [-3.23, 0.0, 23.97], [-5.53, 0.0, 24.18], [-6.57, 2.01, 24.95], [-6.57, 5.99, 24.95], [-2.38, 1.81, 25.08], [-2.38, 6.19, 25.08], [-5.67, 2.19, 27.2], [-5.67, 5.82, 27.2], [-3.24, 1.96, 27.48], [-3.27, 5.98, 27.34], [-2.25, 4.02, 28.27], [-6.55, 4.02, 28.27], [-12.87, 0.01, 28.89], [-2.42, 7.9, 28.54], [-6.17, 3.54, 30.49], [-3.42, 2.63, 30.38], [-3.01, 7.8, 30.78], [-5.33, 7.26, 30.83], [-4.19, 1.08, 32.34], [-6.12, 5.16, 32.22], [-0.85, 1.75, 31.8], [-2.42, 5.26, 32.19], [-12.24, 2.2, 6.84], [-12.24, 5.8, 6.85], [-10.09, 2.07, 7.72], [-10.09, 5.92, 7.71], [-8.76, 4.0, 7.57], [-13.06, 4.0, 7.98], [-6.45, 0.01, 8.14], [-9.16, 8.0, 8.28], [-12.53, 4.0, 10.23], [-9.86, 4.0, 10.11], [-9.82, 8.0, 10.46], [-12.1, 8.0, 10.66], [-13.14, 2.01, 11.41], [-13.14, 5.99, 11.41], [-8.95, 1.81, 11.54], [-8.95, 6.19, 11.54], [-12.24, 2.19, 13.65], [-12.24, 5.82, 13.65], [-9.85, 1.99, 13.79], [-9.85, 6.01, 13.79], [-8.81, 4.0, 14.56], [-13.1, 4.0, 14.77], [-6.58, 0.0, 14.96], [-9.24, 0.0, 14.97], [-12.53, 4.0, 17.0], [-9.87, 4.0, 17.01], [-9.81, 0.0, 17.19], [-12.1, 0.0, 17.41], [-13.14, 2.01, 18.18], [-13.14, 5.99, 18.18], [-8.95, 1.81, 18.31], [-8.95, 6.19, 18.31], [-12.24, 2.19, 20.43], [-12.24, 5.82, 20.43], [-9.85, 1.99, 20.56], [-9.85, 6.01, 20.56], [-8.81, 4.0, 21.33], [-13.1, 4.0, 21.54], [-6.58, 0.0, 21.73], [-9.24, 0.0, 21.74], [-12.53, 4.0, 23.77], [-9.87, 4.0, 23.78], [-9.81, 0.0, 23.97], [-12.1, 0.0, 24.18], [-13.14, 2.01, 24.95], [-13.14, 5.99, 24.95], [-8.95, 1.81, 25.08], [-8.95, 6.19, 25.08], [-12.24, 2.19, 27.2], [-12.24, 5.82, 27.2], [-9.88, 1.94, 27.33], [-9.89, 6.07, 27.3], [-8.82, 4.03, 27.9], [-13.09, 3.99, 28.24], [-6.59, 0.14, 28.63], [-9.23, 8.0, 28.52], [-12.28, 4.12, 30.41], [-9.35, 3.24, 30.34], [-10.75, 0.28, 30.28], [-12.68, 6.89, 31.75], [-11.42, 2.12, 31.43], [-10.77, 4.93, 32.33], [-8.21, 1.2, 32.32], [-8.8, 6.03, 31.54], [-12.8, 3.73, 43.56], [-1.84, 5.05, 42.84], [-12.8, 6.36, 42.14], [-12.8, 3.7, 41.14], [-1.84, 5.04, 40.26], [-12.8, 6.36, 39.37], [-12.8, 3.69, 38.42], [-1.84, 5.02, 37.5], [-12.81, 6.34, 36.66], [-12.8, 3.65, 35.71], [-1.8, 5.02, 34.77], [-12.72, 6.27, 34.08], [-12.84, 3.58, 33.17], [-4.03, 3.73, 43.56], [-6.22, 5.05, 42.84], [-4.03, 6.36, 42.14], [-4.03, 3.7, 41.14], [-6.22, 5.04, 40.26], [-4.03, 6.36, 39.37], [-4.04, 3.69, 38.42], [-6.23, 5.01, 37.51], [-4.02, 6.33, 36.58], [-4.05, 3.68, 35.71], [-6.24, 4.99, 34.85], [-4.07, 6.36, 33.94], [-4.06, 3.6, 33.23], [-1.84, 7.73, 43.56], [-4.03, 1.05, 42.84], [-1.84, 2.36, 42.14], [-1.84, 7.7, 41.14], [-4.03, 1.04, 40.26], [-1.84, 2.36, 39.37], [-1.84, 7.69, 38.42], [-4.04, 1.01, 37.52], [-1.84, 2.35, 36.62], [-1.84, 7.67, 35.7], [-4.03, 0.95, 34.89], [-1.92, 2.28, 34.01], [-1.74, 7.64, 32.95], [-8.41, 3.73, 43.56], [-10.61, 5.05, 42.84], [-8.42, 6.36, 42.14], [-8.42, 3.7, 41.14], [-10.61, 5.04, 40.26], [-8.42, 6.36, 39.37], [-8.42, 3.69, 38.42], [-10.61, 5.01, 37.52], [-8.41, 6.36, 36.67], [-8.42, 3.69, 35.7], [-10.57, 5.03, 34.9], [-8.4, 6.32, 34.0], [-8.42, 3.68, 33.07], [-6.22, 7.73, 43.56], [-8.41, 1.05, 42.84], [-6.22, 2.36, 42.14], [-6.22, 7.7, 41.14], [-8.42, 1.04, 40.26], [-6.23, 2.36, 39.37], [-6.23, 7.69, 38.42], [-8.43, 1.02, 37.53], [-6.24, 2.34, 36.6], [-6.24, 7.67, 35.77], [-8.45, 0.97, 34.88], [-6.23, 2.31, 33.96], [-6.28, 7.65, 33.23], [-10.61, 7.73, 43.56], [-12.8, 1.05, 42.84], [-10.61, 2.36, 42.14], [-10.61, 7.7, 41.14], [-12.8, 1.04, 40.26], [-10.61, 2.36, 39.37], [-10.61, 7.69, 38.42], [-12.79, 1.01, 37.47], [-10.6, 2.34, 36.6], [-10.6, 7.69, 35.7], [-12.77, 0.95, 34.8], [-10.61, 2.35, 33.93], [-10.5, 7.8, 32.78]], "relaxed_positions_A": [[-5.67, 2.2, 6.84], [-5.67, 5.8, 6.85], [-3.51, 2.07, 7.72], [-3.51, 5.92, 7.71], [-2.19, 4.0, 7.57], [-6.49, 4.0, 7.98], [-13.02, 0.01, 8.14], [-2.58, 8.0, 8.28], [-5.96, 4.0, 10.23], [-3.28, 4.0, 10.11], [-3.24, 8.0, 10.46], [-5.53, 8.0, 10.66], [-6.57, 2.01, 11.41], [-6.57, 5.99, 11.41], [-2.38, 1.81, 11.54], [-2.38, 6.19, 11.54], [-5.67, 2.19, 13.65], [-5.67, 5.82, 13.65], [-3.28, 1.99, 13.79], [-3.28, 6.01, 13.79], [-2.24, 4.0, 14.56], [-6.52, 4.0, 14.77], [-0.01, 0.0, 14.96], [-2.67, 0.0, 14.97], [-5.95, 4.0, 17.0], [-3.3, 4.0, 17.01], [-3.23, 0.0, 17.19], [-5.53, 0.0, 17.41], [-6.57, 2.01, 18.18], [-6.57, 5.99, 18.18], [-2.38, 1.81, 18.31], [-2.38, 6.19, 18.31], [-5.67, 2.19, 20.43], [-5.67, 5.82, 20.43], [-3.28, 1.99, 20.56], [-3.28, 6.01, 20.56], [-2.24, 4.0, 21.33], [-6.52, 4.0, 21.54], [-0.01, 0.0, 21.73], [-2.67, 0.0, 21.74], [-5.95, 4.0, 23.77], [-3.3, 4.0, 23.78], [-3.23, 0.0, 23.97], [-5.53, 0.0, 24.18], [-6.57, 2.01, 24.95], [-6.57, 5.99, 24.95], [-2.38, 1.81, 25.08], [-2.38, 6.19, 25.08], [-5.67, 2.19, 27.2], [-5.67, 5.82, 27.2], [-3.23, 1.96, 27.43], [-3.27, 6.0, 27.34], [-2.26, 4.02, 28.27], [-6.54, 4.02, 28.29], [-12.85, 0.02, 28.87], [-2.43, 7.92, 28.54], [-6.12, 3.54, 30.51], [-3.39, 2.66, 30.4], [-3.03, 7.85, 30.79], [-5.32, 7.22, 30.83], [-4.18, 1.1, 32.36], [-6.11, 5.17, 32.22], [-0.84, 1.77, 31.76], [-2.36, 5.23, 32.23], [-12.24, 2.2, 6.84], [-12.24, 5.8, 6.85], [-10.09, 2.07, 7.72], [-10.09, 5.92, 7.71], [-8.76, 4.0, 7.57], [-13.06, 4.0, 7.98], [-6.45, 0.01, 8.14], [-9.16, 8.0, 8.28], [-12.53, 4.0, 10.23], [-9.86, 4.0, 10.11], [-9.82, 8.0, 10.46], [-12.1, 8.0, 10.66], [-13.14, 2.01, 11.41], [-13.14, 5.99, 11.41], [-8.95, 1.81, 11.54], [-8.95, 6.19, 11.54], [-12.24, 2.19, 13.65], [-12.24, 5.82, 13.65], [-9.85, 1.99, 13.79], [-9.85, 6.01, 13.79], [-8.81, 4.0, 14.56], [-13.1, 4.0, 14.77], [-6.58, 0.0, 14.96], [-9.24, 0.0, 14.97], [-12.53, 4.0, 17.0], [-9.87, 4.0, 17.01], [-9.81, 0.0, 17.19], [-12.1, 0.0, 17.41], [-13.14, 2.01, 18.18], [-13.14, 5.99, 18.18], [-8.95, 1.81, 18.31], [-8.95, 6.19, 18.31], [-12.24, 2.19, 20.43], [-12.24, 5.82, 20.43], [-9.85, 1.99, 20.56], [-9.85, 6.01, 20.56], [-8.81, 4.0, 21.33], [-13.1, 4.0, 21.54], [-6.58, 0.0, 21.73], [-9.24, 0.0, 21.74], [-12.53, 4.0, 23.77], [-9.87, 4.0, 23.78], [-9.81, 0.0, 23.97], [-12.1, 0.0, 24.18], [-13.14, 2.01, 24.95], [-13.14, 5.99, 24.95], [-8.95, 1.81, 25.08], [-8.95, 6.19, 25.08], [-12.24, 2.19, 27.2], [-12.24, 5.82, 27.2], [-9.87, 1.96, 27.31], [-9.87, 6.07, 27.32], [-8.81, 4.03, 27.98], [-13.09, 3.99, 28.27], [-6.6, 0.11, 28.62], [-9.25, 8.02, 28.56], [-12.13, 4.09, 30.39], [-9.34, 3.27, 30.44], [-10.78, 0.21, 30.33], [-12.73, 6.83, 31.72], [-11.46, 2.03, 31.49], [-10.72, 4.98, 32.43], [-8.15, 1.22, 32.31], [-8.78, 6.08, 31.54], [-12.79, 3.74, 43.57], [-1.84, 5.06, 42.86], [-12.8, 6.37, 42.15], [-12.8, 3.7, 41.16], [-1.84, 5.04, 40.28], [-12.8, 6.36, 39.39], [-12.8, 3.69, 38.44], [-1.85, 5.02, 37.53], [-12.8, 6.33, 36.71], [-12.81, 3.66, 35.73], [-1.79, 5.03, 34.81], [-12.68, 6.3, 34.08], [-12.87, 3.58, 33.18], [-4.03, 3.74, 43.57], [-6.22, 5.06, 42.86], [-4.03, 6.37, 42.15], [-4.03, 3.7, 41.16], [-6.22, 5.04, 40.28], [-4.03, 6.36, 39.39], [-4.03, 3.69, 38.44], [-6.22, 5.03, 37.55], [-4.02, 6.33, 36.6], [-4.04, 3.67, 35.73], [-6.23, 4.97, 34.87], [-4.08, 6.36, 33.94], [-4.06, 3.62, 33.21], [-1.84, 7.74, 43.57], [-4.03, 1.06, 42.86], [-1.84, 2.37, 42.15], [-1.84, 7.7, 41.16], [-4.03, 1.04, 40.28], [-1.84, 2.36, 39.39], [-1.84, 7.69, 38.44], [-4.04, 1.02, 37.55], [-1.85, 2.33, 36.66], [-1.82, 7.66, 35.73], [-4.03, 0.94, 34.89], [-1.93, 2.27, 34.02], [-1.74, 7.66, 32.99], [-8.41, 3.74, 43.57], [-10.6, 5.06, 42.86], [-8.41, 6.37, 42.15], [-8.41, 3.7, 41.16], [-10.6, 5.04, 40.28], [-8.41, 6.36, 39.39], [-8.42, 3.69, 38.44], [-10.61, 5.02, 37.57], [-8.41, 6.35, 36.71], [-8.4, 3.68, 35.74], [-10.57, 5.0, 34.97], [-8.44, 6.28, 34.02], [-8.42, 3.67, 33.16], [-6.22, 7.74, 43.57], [-8.41, 1.06, 42.86], [-6.22, 2.37, 42.15], [-6.22, 7.7, 41.16], [-8.41, 1.04, 40.28], [-6.22, 2.36, 39.39], [-6.22, 7.69, 38.44], [-8.42, 1.03, 37.56], [-6.23, 2.33, 36.63], [-6.25, 7.66, 35.77], [-8.45, 0.96, 34.89], [-6.22, 2.31, 33.96], [-6.3, 7.66, 33.22], [-10.6, 7.74, 43.57], [-12.8, 1.06, 42.86], [-10.6, 2.37, 42.15], [-10.6, 7.7, 41.16], [-12.8, 1.04, 40.28], [-10.61, 2.36, 39.39], [-10.61, 7.69, 38.44], [-12.8, 1.02, 37.52], [-10.6, 2.34, 36.65], [-10.6, 7.69, 35.73], [-12.77, 0.97, 34.86], [-10.65, 2.38, 33.96], [-10.54, 7.8, 32.83]], "largest_force_eV_per_A": 0.009}, "notes_on_the_results": {"warnings": ["The joined cell has rearranged, moving an atom of Cu in Cu₂HgSiSe₄ by 2.7 Å, and another search could end elsewhere.", "The crystals have begun to react or mix, and the values include that. These atoms have lost at least half of their shortest bonds to their own crystal, and are bonded to the other: 2 Si of Cu₂HgSiSe₄ (from Se to Mo), 1 Cu of Cu₂HgSiSe₄ (from Se to Mo), 2 Se of Cu₂HgSiSe₄ (from Si to Mo) and 1 Se of Cu₂HgSiSe₄ (from Cu to Mo)."]}, "run_times": ["structure search with the learned potential PET-MAD and D3 (206 atoms): 734 s on 16 vCPUs (AMD EPYC).", "r²SCAN+rVV10 potentials and edges of a bulk crystal in our DFT code (16 atoms): 11 s on 16 vCPUs (AMD EPYC).", "HSE06 band edges of a bulk crystal in our DFT code (16 atoms): 12 s on 16 vCPUs (AMD EPYC).", "r²SCAN+rVV10 relaxation of a slab in our DFT code, 3 runs (78 to 206 atoms): 65 to 2,734 s each on 16 vCPUs (AMD EPYC, Intel Xeon).", "r²SCAN+rVV10 single point of a slab in our DFT code (206 atoms): 465 s on 60 vCPUs (Intel Xeon).", "r²SCAN+rVV10 single point of a slab in our DFT code, 2 runs (78 to 128 atoms): 62 to 488 s each on 16 vCPUs (AMD EPYC, Intel Xeon)."]}